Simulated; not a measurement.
{"formula": "Sr3Si2P4", "space_group": "C2/c", "property": "lattice thermal conductivity", "of": {"temperature_K": 600}, "method": {"name": "the phonons' Boltzmann equation with three-phonon, four-phonon and isotope scattering, and wave-like tunnelling between branches, on forces from r²SCAN+rVV10", "program": "The DFT code, phono3py 4.13 and FourPhonon 1.3, with our own scripts for the force constants", "known_error": "In our test of r²SCAN near 300 K on 44 crystals that are bonded in three dimensions, it lay typically 13% above single crystals' measured values and 50% above polycrystals', and one in ten was off by a factor of 2."}, "notes": ["The crystal is taken as perfectly ordered, and any mixing of its elements on one kind of site, as in a solid solution, would usually lower the conductivity, and greatly if their masses differ widely.", "The conductivity is a mean over directions, for the perfect lattice as it is at 0 K, whether or not that survives to this temperature.", "The force constants were fitted to the forces in 78 randomly displaced supercells, with Born charges found by perturbation theory with r²SCAN.", "The strongest bonds set the cubic forces' share, which says little of a loosely held atom.", "The carriers' medians are weighted by the heat that each mode carries, and that of the free path needn't be the product of the other two. These medians follow whichever modes still carry the heat, so more scattering can raise them.", "Branches are counted from the lowest at each wavevector.", "The phonons' mesh has 378 wavevectors, and a listed mode's share of the heat is that of all its equivalent wavevectors together. The modes nearest Γ also stand for the longer waves that the mesh misses, so their shares, and those of the lowest frequencies, depend on the mesh.", "Tunnelling between branches is in the conductivity, and is left out of the shares of the heat and of the medians.", "An element's sites are numbered in the order in which the structure lists them.", "Wavevectors q are in the reciprocal axes of the conventional cell. After ≡ comes the shortest equivalent one.", "The remaining notes are on the crystal's structure and ground state.", "The gap in r²SCAN+rVV10 is typically 20 to 30% too narrow, by our tests."], "structure": {"cell": {"a": 9.009, "b": 16.35, "c": 7.184, "beta": 122.34}, "sites": [["Sr", "4e", 0, 0.0575, 0.25], ["Sr", "4e", 0, 0.5646, 0.25], ["Sr", "4e", 0, 0.8118, 0.25], ["Si", "8f", 0.1542, 0.32, 0.3462], ["P", "8f", 0.2451, 0.4307, 0.2546], ["P", "8f", 0.2467, 0.1973, 0.2867]], "relaxed_in": "r²SCAN+rVV10", "starting_structure": "a guess, made by putting other elements into another crystal's structure, and relaxing or resizing it with learned potentials"}, "values": {"conductivity_W_per_m_K": 1.8, "conductivity_by_axis_W_per_m_K": {"a": 1.8, "b": 1.7, "c": 1.8}, "principal_conductivities_W_per_m_K": [1.7, 1.7, 2.0], "isotopically_pure_conductivity_W_per_m_K": 1.8, "conductivity_in_100_nm_grains_W_per_m_K": 1.3, "conductivity_by_axis_within_one_100_nm_grain_W_per_m_K": {"a": 1.4, "b": 1.2, "c": 1.2}, "frequency_below_which_heat_is_carried_in_100_nm_grains_cm-1": {"50%": 55, "90%": 140}, "percent_of_heat_by_the_lowest_three_branches_in_100_nm_grains": 65, "lattice_thermal_diffusivity_mm2_per_s": 1.1, "isochoric_heat_capacity_MJ_per_m3_K": 1.62, "heat_carriers": {"median_free_path_nm": 26, "median_speed_km_per_s": 2.8, "median_lifetime_ps": 8.1, "percent_of_heat_capacity_that_carries_half_the_heat": 0.54}, "frequency_below_which_heat_is_carried_cm-1": {"50%": 46, "90%": 118}, "percent_of_heat_by_frequency_cm-1": {"0 to 20": 13, "20 to 40": 31, "40 to 60": 25, "60 to 80": 10, "80 to 100": 8, "100 to 120": 4, "120 to 140": 3, "140 to 160": 2, "over 160": 5}, "percent_of_heat_by_branch": {"1": 34, "2": 21, "3": 21, "4": 3, "5": 2, "6": 1, "7 to 54": 19}, "modes_that_carry_the_most_heat": [{"branch": 2, "at": "q = (0, 0, 1/9)", "equivalent_wavevectors": 2, "frequency_cm-1": 17, "speed_km_per_s": 2.8, "lifetime_ps": 110, "percent_of_heat": 4.5}, {"branch": 1, "at": "q = (0, 0, 1/9)", "equivalent_wavevectors": 2, "frequency_cm-1": 17, "speed_km_per_s": 2.8, "lifetime_ps": 120, "percent_of_heat": 4.4}, {"branch": 3, "at": "q = (1/7, 0, 0)", "equivalent_wavevectors": 2, "frequency_cm-1": 35, "speed_km_per_s": 5.5, "lifetime_ps": 26, "percent_of_heat": 3.9}, {"branch": 1, "at": "q = (0, 1/3, 0)", "equivalent_wavevectors": 2, "frequency_cm-1": 19, "speed_km_per_s": 2.7, "lifetime_ps": 68, "percent_of_heat": 3.3}, {"branch": 1, "at": "q = (1/7, 1/3, 0)", "equivalent_wavevectors": 4, "frequency_cm-1": 28, "speed_km_per_s": 3.0, "lifetime_ps": 34, "percent_of_heat": 3.1}, {"branch": 3, "at": "q = (1/7, 0, −1/9)", "equivalent_wavevectors": 2, "frequency_cm-1": 32, "speed_km_per_s": 5.3, "lifetime_ps": 22, "percent_of_heat": 3.0}, {"branch": 3, "at": "q = (0, 1/3, 0)", "equivalent_wavevectors": 2, "frequency_cm-1": 38, "speed_km_per_s": 5.4, "lifetime_ps": 14, "percent_of_heat": 2.6}, {"branch": 3, "at": "q = (0, 1/3, 1/9)", "equivalent_wavevectors": 4, "frequency_cm-1": 47, "speed_km_per_s": 4.9, "lifetime_ps": 9.6, "percent_of_heat": 2.2}], "heat_capacity_weighted_anharmonic_linewidth_percent_of_frequency": 2.8, "cubic_forces_at_classical_thermal_displacements_percent_of_harmonic": 26, "four_phonon_percent_of_heat_carrying_phonons_scattering": 13, "tunnelling_percent_of_conductivity": 12}, "ground_state": {"method": "r²SCAN+rVV10", "program": "dft", "energy_above_hull_meV_per_atom": 0, "magnetic_order": "none"}, "notes_on_the_results": {"notes": ["The direction of the lowest principal value lies along b.", "The conductivity would be 15% higher without four-phonon scattering, and unchanged in the relaxation-time approximation.", "Our own correction for the longest sound waves, which phono3py's mesh samples poorly, gives 15% of the conductivity.", "The grains' walls are taken to scatter every phonon. The conductivity in grains includes 0.22 W/(m K) of tunnelling, which was calculated again with the walls' scattering added to the modes' widths. The values by axis within one grain include tunnelling.", "Tunnelling isn't calculated again for the mean values without four-phonon scattering and with one isotope of each element, but is held at 0.22 W/(m K).", "By the fitted force constants, the lowest optical mode at Γ is 71 cm⁻¹, with 83% of its kinetic energy on Sr (57% on Sr3 and 20% on Sr2) and 14% on P; and the lowest mode of the waves that double the cell, at the zone-boundary point q = (1, 0, 0) ≡ (0, 1, 0), is 50 cm⁻¹, with 72% of its kinetic energy on Sr (60% on Sr3) and 18% on P (13% on P2). A mode can be low because its atoms are heavy, so these shares needn't show which atom is held most loosely.", "A separate calculation of its harmonic spectrum, by frozen waves, found no imaginary mode at its own wavevectors."]}, "run_times": {"this_property": ["Drawing of randomly displaced supercells: 1 s on 4 vCPUs (Intel Xeon).", "r²SCAN+rVV10 single point, 82 runs: from 8 s (54 atoms, 4 k-points) to 50 s (90 atoms, 12 k-points) on 16 vCPUs, summing to 27 min.", "r²SCAN DFPT permittivity and Born charges with their ground state (18 atoms, 63 k-points, further k-points of its own for the field's response): 64 s on 16 vCPUs (AMD EPYC).", "phono3py and FourPhonon, phonon Boltzmann transport with three-phonon scattering and randomly sampled four-phonon processes, after a fit of force constants to given forces (18 atoms, 378 three-phonon q-points): 5.5 min on 16 vCPUs (AMD EPYC).", "Together these used 8.9 vCPU-hours."]}}